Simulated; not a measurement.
{"step": "C2H5* → CH3* + CH2*", "face": "C54-TiSi₂(111)", "method": "r²SCAN+rVV10 single points in two plane-wave PAW programs, our DFT code and VASP 6.6.1 (at 600 eV, mostly on its GW or hard potentials, with real-space projectors and from a rough start in RPBE), on a saddle and the minima on its two sides, as rev-vdW-DF2 made them from a learned potential's path. They share the slab of 72 atoms, the k-mesh and the smearing. Both values are without spin, so that they can be compared. rev-vdW-DF2 found no moment at the saddle, though r²SCAN may have a lower, magnetic state. The minima needn't be the lowest states of the reactants and products, and a star marks what is adsorbed. This tests the programs, and says nothing of the functional's own error.", "bonded": {"before": "C to 1 Si", "top": "C to 1 Si and 1 Ti; C to 1 Si", "after": "C to 1 Si and 2 Ti; H to 1 Ti; C to 1 Si"}, "top_above_the_minimum_before_it_eV": {"our DFT code": 2.008, "VASP": 2.009, "difference": "0.001 eV, 0.0% of their mean size"}, "top_above_the_minimum_after_it_eV": {"our DFT code": 1.753, "VASP": 1.757, "difference": "0.004 eV, 0.2% of their mean size"}, "run_times": ["r²SCAN+rVV10 single point on a slab in our DFT code, with a search for lower electronic states, 3 runs (79 atoms): 87 to 119 s each on 16 vCPUs (AMD EPYC)."]}